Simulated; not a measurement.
{"material": "F-43m BP(111)B on P6₃mc ZnO(0001)A", "family": "junctions of semiconductors and insulators", "design": {"substrate": "ZnO", "film": "BP", "fit": 1}, "method": "One abrupt interface between two stoichiometric slabs in vacuum, at 0 K, with the film strained to the substrate. Indices are on the axes of each space group's standard setting. Each crystal was relaxed beforehand in r²SCAN+rVV10 in VASP. The learned potential PET-MAD ranked its faces and endings, and with D3 chose the arrangement, and but for magnetic metals and some other magnets set the film's thinning and inner displacements and each slab's far face, which DFT holds as they are. r²SCAN+rVV10 in our DFT code (PAW, 480 eV, dipole correction) relaxed up to 6 Å on each side of the interface, and the same atoms of each slab alone, for up to three pairs of endings. The values are those of the pair with the highest work of separation less the cost of its two cuts, which is the potential's less what the bare slabs gain in DFT. Band edges are those of the unstrained bulk crystals in HSE06, plus any spin–orbit shift from r²SCAN in VASP, lined up by the atoms' potentials in each slab's middle, and followed to the interface along any field there.", "check_against_measurements": {"summary": "The valence offsets were compared with published measurements on 103 pairs, whatever face was measured, and the conduction offsets on 40, many of them derived from measured gaps. They were 0.91 and 0.93 eV off (root mean square). Half of the valence offsets were within 0.38 eV, but 19 missed by over 1 eV, and the worst by 3.9 eV. Sorted afterwards, those with a face that is said to be made neutral by a partly filled plane, or with a warning of a field, did no better than predicting no change, and those with a gap of over 6 eV were about 1.2 eV off. The work and the dipole are unchecked. About a fifth of the library was added after this comparison: most of its magnets, ordered alloys and semimetals, every crystal of over 24 atoms, and those with Pr, Nd or a noble gas.", "properties": {"valence offset": {"bar": "missed, with a mean error in a change of 0.92 eV, against a bar of 0.35 and 1.76 for predicting no change", "least_change_taken_as_resolved": "0.95 eV"}, "conduction offset": {"bar": "missed, with a mean error in a change of 0.70 eV, against a bar of 0.35 and 1.42 for predicting no change", "least_change_taken_as_resolved": "0.95 eV"}}}, "known_limit": "Our DFT code often warns that a k-mesh, which is shifted off Γ, lacks the crystal's symmetry. For 107 bulk crystals with that warning, the HSE06 gaps were within 0.1 eV of VASP's. Its effect on the slabs is untested.", "warnings": ["Nothing tests how far the two crystals would react in time, or whether this interface could be grown. Other faces, endings or oxygen contents can give very different values."], "caution": "Some of these results are doubtful; see the notes after them.", "substrate": {"formula": "ZnO", "space_group": "P6_3mc", "lattice_lengths_A": [3.232, 3.232, 5.202], "face": "(0001)A", "cells_in_the_ending": 4, "outer_planes_before_relaxing": "Zn₃, O₄ at 0.6 Å, Zn₄ at 2.6 Å", "on_the_relaxed_bare_face": "each element's outermost atom lies at a depth of 0.0 Å for Zn and 0.2 Å for O", "hse06_gap_eV": 2.52, "r2scan_rvv10_gap_without_spin_orbit_coupling_eV": 1.19, "spin_orbit_coupling_included": true, "bare_ionisation_energy_eV": 6.13, "bare_electron_affinity_eV": 3.61}, "film": {"formula": "BP", "space_group": "F-43m", "lattice_lengths_A": [4.527, 4.527, 4.527], "face": "(111)B", "cells_in_the_ending": 4, "outer_planes_before_relaxing": "B, P₄ at 2.0 Å, B₄ at 2.6 Å", "on_the_relaxed_bare_face": "each element's outermost atom lies at a depth of 0.0 Å for B and 0.6 Å for P", "note": "The lattice lengths are the unstrained crystal's, and the bare levels the strained film's.", "hse06_gap_eV": 1.95, "r2scan_rvv10_gap_without_spin_orbit_coupling_eV": 1.38, "spin_orbit_coupling_included": false, "bare_ionisation_energy_eV": 5.8, "bare_electron_affinity_eV": 3.85}, "fit": "4 cells of BP(111)B on 4 of ZnO(0001)A, with [01-1] along [11-20], in 36.2 Å² and 144 atoms; the film is strained by +1.0% and +1.0% in the plane and −0.1% along its normal", "values": {"valence_offset_eV": 2.27, "conduction_offset_eV": 1.7, "work_of_separation_J_per_m2": 3.73, "shortest_distance_across_A": 1.48, "interface_dipole_eV": 1.94, "alignment": "staggered (type II), with the lower conduction edge in ZnO and the higher valence edge in BP"}, "standard_errors": {"valence_offset_eV": 0.2, "conduction_offset_eV": 0.2, "interface_dipole_eV": 0.2}, "definitions": {"valence_offset_eV": "The film's valence edge less the substrate's.", "conduction_offset_eV": "The film's conduction edge less the substrate's.", "work_of_separation_J_per_m2": "The energy to part the interface into two relaxed slabs, with the film still strained.", "shortest_distance_across_A": "The shortest distance between an atom of the substrate and one of the film.", "interface_dipole_eV": "How far joining raises the film's levels against the substrate's, from where a common vacuum level puts them.", "standard_errors": "Rough allowances for tied endings, a field in a slab, charge in r²SCAN's bands or a semimetal's gap on the k-mesh. They aren't statistical, and leave out the method's own error."}, "search": ["the learned potential PET-MAD, with D3's dispersion, relaxed 64 placings of 4 pairs of endings, and has a work of separation of 3.79 J/m² for this one", "ZnO(0001)A is made neutral by a partly filled outer plane, and ends, before relaxing and in 4 cells of its face, in Zn₃, O₄ at 0.6 Å, Zn₄ at 2.6 Å", "BP(111)B is made neutral by a partly filled outer plane, and ends, before relaxing and in 4 cells of its face, in B, P₄ at 2.0 Å, B₄ at 2.6 Å"], "other_endings": ["in the same DFT with ZnO ending in O, Zn₄ at 2.0 Å, O₄ at 2.6 Å and BP ending in P₃, B₄ at 0.7 Å, P₄ at 2.6 Å, which ranks 0.70 J/m² behind: valence offset +1.47 eV, conduction offset +0.90 eV, dipole +0.57 eV and work of separation 3.06 J/m², with a bare ionisation energy of 7.42 eV for ZnO, a bare ionisation energy of 6.51 eV for BP and B–O nearest across (its joined cell's furthest atom, of O, moved 0.60 Å; less sure, for a field in a slab, states deep in a bare slab's gap and a rearranged bare slab)"], "bonding": "shortest distance across 1.48 Å (B–O, the film's atom first); contacts within 1.17 times their covalent radii and 0.7 Å of both atoms' shortest: B–O 8.3 per nm² at 1.48 Å, P–Zn 8.3 per nm² at 2.26 Å", "structure": {"cell_A": [[6.464, 0.0, 0.0], [-3.232, 5.598, 0.0], [0.0, 0.0, 60.48]], "symbols": "Zn O O O O Zn Zn Zn Zn O O O O Zn Zn Zn Zn O O O O Zn Zn Zn Zn O O O O Zn Zn Zn Zn O O O O Zn Zn Zn Zn O O O O Zn Zn Zn Zn O O O O Zn Zn Zn Zn O O O O Zn Zn Zn Zn O O O O Zn Zn Zn B B B P P P P B B B B P P P P B B B B P P P P B B B B P P P P B B B B P P P P B B B B P P P P B B B B P P P P B B B B P P P P B B B B P P P P B", "substrate_atoms": 72, "positions_from_the_learned_potential_A": [[-1.61, 2.81, 7.4], [4.85, 1.05, 8.23], [3.32, 3.68, 8.23], [1.62, 0.94, 8.31], [-0.09, 3.69, 8.23], [1.62, 4.67, 8.63], [3.12, 1.81, 9.0], [-1.62, 4.8, 9.01], [0.11, 1.8, 9.01], [1.62, 4.66, 10.71], [3.23, 1.87, 10.95], [-1.62, 4.66, 10.95], [-0.01, 1.87, 10.95], [4.85, 0.89, 11.5], [3.19, 3.75, 11.5], [1.61, 0.93, 11.54], [0.04, 3.75, 11.5], [4.85, 0.93, 13.48], [3.23, 3.73, 13.48], [1.62, 0.93, 13.48], [-0.0, 3.73, 13.48], [1.62, 4.66, 14.11], [3.23, 1.87, 14.11], [-1.62, 4.66, 14.11], [-0.0, 1.87, 14.11], [1.62, 4.66, 16.09], [3.23, 1.87, 16.09], [-1.62, 4.66, 16.09], [-0.0, 1.87, 16.09], [4.85, 0.93, 16.71], [3.23, 3.73, 16.71], [1.62, 0.93, 16.71], [-0.0, 3.73, 16.71], [4.85, 0.93, 18.69], [3.23, 3.73, 18.69], [1.62, 0.93, 18.69], [-0.0, 3.73, 18.69], [1.62, 4.66, 19.31], [3.23, 1.87, 19.31], [-1.62, 4.66, 19.31], [-0.0, 1.87, 19.31], [1.62, 4.66, 21.29], [3.23, 1.87, 21.29], [-1.62, 4.66, 21.29], [-0.0, 1.87, 21.29], [4.85, 0.93, 21.91], [3.23, 3.73, 21.91], [1.62, 0.93, 21.91], [-0.0, 3.73, 21.91], [4.85, 0.93, 23.89], [3.23, 3.73, 23.89], [1.62, 0.93, 23.89], [-0.0, 3.73, 23.89], [1.62, 4.66, 24.51], [3.23, 1.87, 24.51], [-1.62, 4.66, 24.51], [-0.0, 1.87, 24.51], [1.61, 4.66, 26.45], [3.26, 1.88, 26.53], [-1.63, 4.63, 26.53], [-0.03, 1.89, 26.53], [4.86, 0.89, 27.11], [3.19, 3.74, 27.11], [1.61, 0.93, 27.01], [0.02, 3.76, 27.11], [4.81, 0.48, 29.09], [2.86, 3.99, 29.1], [1.61, 0.93, 28.97], [0.4, 3.92, 29.1], [3.28, 1.51, 29.79], [-1.95, 4.8, 29.79], [0.28, 2.09, 29.79], [3.22, 1.81, 53.08], [-1.58, 4.69, 53.08], [1.56, 4.69, 53.08], [-0.01, 3.67, 52.91], [4.89, 0.96, 52.91], [1.55, 0.96, 52.91], [3.22, 3.73, 52.86], [4.85, 0.93, 50.87], [-0.0, 3.72, 50.87], [3.23, 3.73, 50.81], [1.61, 0.93, 50.87], [1.61, 2.79, 50.21], [6.46, 0.0, 50.21], [-0.0, 5.6, 50.23], [4.85, 2.79, 50.21], [3.23, 5.59, 48.25], [1.61, 2.79, 48.25], [4.84, 2.79, 48.25], [-0.0, 5.59, 48.25], [3.23, 1.86, 47.61], [-1.62, 4.66, 47.61], [1.61, 4.66, 47.61], [-0.0, 1.86, 47.61], [-1.62, 4.66, 45.64], [3.23, 1.86, 45.64], [-0.0, 1.86, 45.64], [1.61, 4.66, 45.64], [4.84, 0.93, 45.0], [-0.0, 3.73, 45.0], [3.23, 3.73, 45.0], [1.61, 0.93, 45.0], [-0.0, 3.73, 43.03], [4.84, 0.93, 43.03], [1.61, 0.93, 43.03], [3.23, 3.73, 43.03], [3.23, 5.59, 42.39], [1.61, 2.79, 42.39], [4.84, 2.79, 42.39], [-0.0, 5.59, 42.39], [1.61, 2.79, 40.42], [3.23, 5.59, 40.42], [-0.0, 5.59, 40.42], [4.84, 2.79, 40.42], [-1.62, 4.66, 39.78], [3.23, 1.86, 39.78], [-0.0, 1.86, 39.78], [1.61, 4.66, 39.78], [3.23, 1.86, 37.81], [-1.62, 4.66, 37.81], [1.61, 4.66, 37.81], [-0.0, 1.86, 37.81], [-0.0, 3.73, 37.17], [4.84, 0.93, 37.17], [1.61, 0.93, 37.17], [3.23, 3.73, 37.17], [4.84, 0.93, 35.21], [0.0, 3.73, 35.21], [3.23, 3.73, 35.21], [1.61, 0.93, 35.19], [1.62, 2.81, 34.55], [3.22, 5.59, 34.55], [0.01, 5.59, 34.55], [4.84, 2.8, 34.58], [3.21, 5.58, 32.58], [1.61, 2.83, 32.58], [4.85, 2.8, 32.63], [0.03, 5.58, 32.58], [3.24, 1.87, 32.01], [-1.61, 4.66, 32.01], [1.61, 4.66, 31.81], [-0.01, 1.86, 32.01], [1.61, 4.66, 29.49]], "relaxed_positions_A": [[-1.61, 2.81, 7.4], [4.85, 1.05, 8.23], [3.32, 3.68, 8.23], [1.62, 0.94, 8.31], [-0.09, 3.69, 8.23], [1.62, 4.67, 8.63], [3.12, 1.81, 9.0], [-1.62, 4.8, 9.01], [0.11, 1.8, 9.01], [1.62, 4.66, 10.71], [3.23, 1.87, 10.95], [-1.62, 4.66, 10.95], [-0.01, 1.87, 10.95], [4.85, 0.89, 11.5], [3.19, 3.75, 11.5], [1.61, 0.93, 11.54], [0.04, 3.75, 11.5], [4.85, 0.93, 13.48], [3.23, 3.73, 13.48], [1.62, 0.93, 13.48], [0.0, 3.73, 13.48], [1.62, 4.66, 14.11], [3.23, 1.87, 14.11], [-1.62, 4.66, 14.11], [0.0, 1.87, 14.11], [1.62, 4.66, 16.09], [3.23, 1.87, 16.09], [-1.62, 4.66, 16.09], [0.0, 1.87, 16.09], [4.85, 0.93, 16.71], [3.23, 3.73, 16.71], [1.62, 0.93, 16.71], [0.0, 3.73, 16.71], [4.85, 0.93, 18.69], [3.23, 3.73, 18.69], [1.62, 0.93, 18.69], [0.0, 3.73, 18.69], [1.62, 4.66, 19.31], [3.23, 1.87, 19.31], [-1.62, 4.66, 19.31], [0.0, 1.87, 19.31], [1.62, 4.66, 21.29], [3.23, 1.87, 21.29], [-1.62, 4.66, 21.29], [0.0, 1.87, 21.29], [4.85, 0.93, 21.91], [3.23, 3.73, 21.91], [1.62, 0.93, 21.91], [0.0, 3.73, 21.91], [4.85, 0.93, 23.89], [3.23, 3.73, 23.89], [1.62, 0.93, 23.89], [0.0, 3.73, 23.89], [1.62, 4.66, 24.51], [3.23, 1.87, 24.51], [-1.62, 4.66, 24.51], [0.0, 1.87, 24.51], [1.62, 4.66, 26.43], [3.27, 1.87, 26.52], [-1.63, 4.63, 26.52], [-0.03, 1.89, 26.52], [4.86, 0.89, 27.13], [3.18, 3.74, 27.13], [1.62, 0.93, 27.01], [0.03, 3.77, 27.13], [4.81, 0.49, 29.1], [2.87, 3.98, 29.1], [1.61, 0.93, 28.96], [0.39, 3.92, 29.1], [3.26, 1.58, 29.78], [-1.88, 4.78, 29.78], [0.22, 2.03, 29.78], [3.22, 1.81, 53.12], [-1.57, 4.7, 53.11], [1.56, 4.7, 53.11], [-0.01, 3.67, 52.94], [4.89, 0.97, 52.94], [1.55, 0.97, 52.94], [3.22, 3.74, 52.89], [4.85, 0.94, 50.9], [-0.0, 3.73, 50.9], [3.23, 3.73, 50.85], [1.61, 0.94, 50.9], [1.61, 2.8, 50.24], [6.46, 0.01, 50.24], [-0.0, 5.6, 50.26], [4.85, 2.8, 50.24], [3.23, 5.6, 48.29], [1.61, 2.8, 48.29], [4.85, 2.8, 48.29], [-0.0, 5.6, 48.29], [3.23, 1.86, 47.64], [-1.62, 4.66, 47.64], [1.61, 4.66, 47.64], [-0.0, 1.86, 47.64], [-1.62, 4.66, 45.68], [3.23, 1.86, 45.68], [-0.0, 1.86, 45.68], [1.61, 4.66, 45.68], [4.85, 0.93, 45.03], [-0.0, 3.73, 45.03], [3.23, 3.73, 45.03], [1.61, 0.93, 45.03], [-0.0, 3.73, 43.07], [4.85, 0.93, 43.07], [1.61, 0.93, 43.07], [3.23, 3.73, 43.07], [3.23, 5.6, 42.42], [1.61, 2.8, 42.42], [4.85, 2.8, 42.42], [-0.0, 5.6, 42.42], [1.61, 2.8, 40.46], [3.23, 5.6, 40.46], [-0.0, 5.6, 40.46], [4.85, 2.8, 40.46], [-1.62, 4.66, 39.81], [3.23, 1.86, 39.81], [-0.0, 1.86, 39.81], [1.61, 4.66, 39.81], [3.23, 1.86, 37.85], [-1.62, 4.66, 37.85], [1.61, 4.66, 37.85], [-0.0, 1.86, 37.85], [-0.0, 3.73, 37.2], [4.85, 0.93, 37.2], [1.61, 0.93, 37.2], [3.23, 3.73, 37.2], [4.85, 0.93, 35.24], [0.0, 3.73, 35.24], [3.23, 3.73, 35.24], [1.61, 0.93, 35.22], [1.62, 2.81, 34.58], [3.22, 5.59, 34.58], [0.01, 5.59, 34.58], [4.85, 2.8, 34.61], [3.21, 5.58, 32.61], [1.61, 2.82, 32.61], [4.85, 2.8, 32.66], [0.02, 5.59, 32.61], [3.24, 1.87, 32.02], [-1.61, 4.65, 32.02], [1.61, 4.66, 31.84], [-0.01, 1.86, 32.02], [1.61, 4.66, 29.5]], "largest_force_eV_per_A": 0.01}, "notes_on_the_results": {"warnings": ["Alone, the slab of ZnO carries a field, by which its bare levels were moved 0.77 eV.", "Alone, the slab of ZnO has states deep in its gap, as a face that isn't fully reconstructed does. Its bare levels, the dipole and the work may therefore be far from a real surface's, and so may the line-up where the crystals hardly bond.", "The slab of BP carries a field, by which its levels are put 0.70 eV higher at the interface than in its middle. The values are less sure for that.", "Alone, the slab of BP has states deep in its gap, as a face that isn't fully reconstructed does. Its bare levels, the dipole and the work may therefore be far from a real surface's, and so may the line-up where the crystals hardly bond.", "In r²SCAN's narrower gaps the two crystals' bands overlap, so charge that passes between them may make the offsets too small.", "Alone, the slab of BP has rearranged, moving an atom of B by 2.2 Å. Its bare levels are that slab's, and the work is measured against it."]}, "run_times": ["structure search with the learned potential PET-MAD and D3 (144 atoms): 453 s on 16 vCPUs (AMD EPYC).", "r²SCAN+rVV10 potentials and edges of a bulk crystal in our DFT code, 2 runs (2 to 4 atoms): 4 to 6 s each on 16 vCPUs (AMD EPYC, Intel Xeon).", "HSE06 band edges of a bulk crystal in our DFT code, 2 runs (2 to 4 atoms): 7 to 13 s each on 16 vCPUs (Intel Xeon).", "r²SCAN+rVV10 relaxation of a slab in our DFT code, 6 runs (72 to 144 atoms): 50 to 360 s each on 16 vCPUs (AMD EPYC).", "r²SCAN+rVV10 single point of a slab in our DFT code, 6 runs (72 to 144 atoms): 20 to 141 s each on 16 vCPUs (AMD EPYC)."]}